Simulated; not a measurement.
{"material": "Pnma GeS(001) on P-4m2 InGaAs₂(100) [zincblende (110)]", "family": "junctions of semiconductors and insulators", "design": {"substrate": "InGaAs2", "film": "GeS", "fit": 1}, "method": "One abrupt interface between two stoichiometric slabs in vacuum, at 0 K, with the film strained to the substrate. Indices are on the axes of each space group's standard setting. Each crystal was relaxed beforehand in r²SCAN+rVV10 in VASP. The learned potential PET-MAD ranked its faces and endings, and with D3 chose the arrangement, and but for magnetic metals and some other magnets set the film's thinning and inner displacements and each slab's far face, which DFT holds as they are. r²SCAN+rVV10 in our DFT code (PAW, 480 eV, dipole correction) relaxed up to 6 Å on each side of the interface, and the same atoms of each slab alone, for up to three pairs of endings. The values are those of the pair with the highest work of separation less the cost of its two cuts, which is the potential's less what the bare slabs gain in DFT. Band edges are those of the unstrained bulk crystals in HSE06, plus any spin–orbit shift from r²SCAN in VASP, lined up by the atoms' potentials in each slab's middle, and followed to the interface along any field there.", "check_against_measurements": {"summary": "The valence offsets were compared with published measurements on 103 pairs, whatever face was measured, and the conduction offsets on 40, many of them derived from measured gaps. They were 0.91 and 0.93 eV off (root mean square). Half of the valence offsets were within 0.38 eV, but 19 missed by over 1 eV, and the worst by 3.9 eV. Sorted afterwards, those with a face that is said to be made neutral by a partly filled plane, or with a warning of a field, did no better than predicting no change, and those with a gap of over 6 eV were about 1.2 eV off. The work and the dipole are unchecked. About a fifth of the library was added after this comparison: most of its magnets, ordered alloys and semimetals, every crystal of over 24 atoms, and those with Pr, Nd or a noble gas.", "properties": {"valence offset": {"bar": "missed, with a mean error in a change of 0.92 eV, against a bar of 0.35 and 1.76 for predicting no change", "least_change_taken_as_resolved": "0.95 eV"}, "conduction offset": {"bar": "missed, with a mean error in a change of 0.70 eV, against a bar of 0.35 and 1.42 for predicting no change", "least_change_taken_as_resolved": "0.95 eV"}}}, "warnings": ["Under this face, InGaAs₂'s ordered cell has planes with unlike shares of In and Ga, where a random alloy's are alike. So its bare levels and the values belong to this ordering and ending, and needn't be the alloy's.", "InGaAs₂ is a small ordered cell, which stands for a crystal whose mixed atoms are usually disordered. Its gap and band edges may differ from a random one's by a few tenths of an eV.", "Nothing tests how far the two crystals would react in time, or whether this interface could be grown. Other faces, endings or oxygen contents can give very different values."], "substrate": {"formula": "InGaAs2", "space_group": "P-4m2", "lattice_lengths_A": [4.129, 4.129, 5.929], "face": "(100)", "cells_in_the_ending": 1, "outer_planes_before_relaxing": "InAs, GaAs at 2.1 Å", "on_the_relaxed_bare_face": "each element's outermost atom lies at a depth of 0.0 Å for As, 0.6 Å for In and 2.2 Å for Ga", "hse06_gap_eV": 0.56, "r2scan_rvv10_gap_without_spin_orbit_coupling_eV": 0.33, "spin_orbit_coupling_included": true, "bare_ionisation_energy_eV": 4.94, "bare_electron_affinity_eV": 4.38}, "film": {"formula": "GeS", "space_group": "Pnma", "lattice_lengths_A": [10.519, 3.602, 4.409], "face": "(001)", "cells_in_the_ending": 1, "outer_planes_before_relaxing": "Ge, S₂ at 1.6 Å, Ge at 2.2 Å", "on_the_relaxed_bare_face": "each element's outermost atom lies at a depth of 0.0 Å for Ge and 1.3 Å for S", "note": "The lattice lengths are the unstrained crystal's, and the bare levels the strained film's.", "hse06_gap_eV": 1.69, "r2scan_rvv10_gap_without_spin_orbit_coupling_eV": 1.3, "spin_orbit_coupling_included": true, "bare_ionisation_energy_eV": 5.14, "bare_electron_affinity_eV": 3.45}, "fit": "2 cells of GeS(001) on 3 of InGaAs₂(100), with [010] along [011], in 73.4 Å² and 152 atoms; the film is strained by +0.4% and −3.5% in the plane and +0.9% along its normal", "values": {"valence_offset_eV": -0.21, "conduction_offset_eV": 0.92, "work_of_separation_J_per_m2": 0.43, "shortest_distance_across_A": 2.49, "interface_dipole_eV": -0.01, "alignment": "straddling (type I), with the lower conduction edge in InGaAs₂ and the higher valence edge in InGaAs₂"}, "standard_errors": {}, "definitions": {"valence_offset_eV": "The film's valence edge less the substrate's.", "conduction_offset_eV": "The film's conduction edge less the substrate's.", "work_of_separation_J_per_m2": "The energy to part the interface into two relaxed slabs, with the film still strained.", "shortest_distance_across_A": "The shortest distance between an atom of the substrate and one of the film.", "interface_dipole_eV": "How far joining raises the film's levels against the substrate's, from where a common vacuum level puts them."}, "search": ["the learned potential PET-MAD, with D3's dispersion, relaxed 32 placings of 2 pairs of endings, and has a work of separation of 0.36 J/m² for this one", "InGaAs₂ ends, before relaxing and in one cell of its face, in InAs, GaAs at 2.1 Å", "GeS ends, before relaxing and in one cell of its face, in Ge, S₂ at 1.6 Å, Ge at 2.2 Å", "InGaAs₂'s indices are on its ordered cell's axes, and its (100) is the (110) face of its parent zincblende"], "other_endings": ["in the same DFT with InGaAs₂ ending in GaAs, InAs at 2.1 Å, which ranks 0.05 J/m² behind: valence offset +0.13 eV, conduction offset +1.26 eV, dipole +0.09 eV and work of separation 0.39 J/m², with a bare ionisation energy of 5.18 eV for InGaAs₂ and Ge–Ga nearest across (its joined cell's furthest atom, of Ge, moved 0.90 Å)"], "bonding": "shortest distance across 2.49 Å (Ge–As, the film's atom first); contacts within 1.17 times their covalent radii and 0.7 Å of both atoms' shortest: Ge–As 1.4 per nm² at 2.49 Å, Ge–In 1.4 per nm² at 2.66 Å, S–In 1.4 per nm² at 2.74 Å", "structure": {"cell_A": [[4.129, 5.929, 0.0], [-8.257, 5.929, 0.0], [0.0, 0.0, 61.44]], "symbols": "Ga As In As Ga As In As Ga As In As Ga As In As Ga As In As Ga As In As Ga As In As Ga As In As Ga As In As Ga As In As Ga As In As Ga As In As Ga As In As Ga As In As Ga As In As Ga As In As Ga As In As Ga As In As Ge S S Ge Ge S S Ge Ge S S Ge Ge S S Ge Ge S S Ge Ge S S Ge Ge S S Ge Ge S S Ge Ge S S Ge Ge S S Ge Ge S S Ge Ge S S Ge Ge S S Ge Ge S S Ge Ge S S Ge Ge S S Ge Ge S S Ge Ge S S Ge Ge S S Ge Ge S S Ge", "substrate_atoms": 72, "positions_from_the_learned_potential_A": [[-2.07, 8.5, 7.73], [-4.13, 7.4, 6.96], [-4.13, 5.96, 9.2], [-2.07, 10.27, 9.39], [-2.06, 8.87, 11.44], [-4.13, 7.49, 11.37], [-4.13, 5.93, 13.47], [-2.06, 10.26, 13.47], [-2.06, 8.89, 15.54], [-4.13, 7.53, 15.54], [-4.13, 5.93, 17.6], [-2.06, 10.26, 17.6], [-2.06, 8.89, 19.66], [-4.13, 7.53, 19.66], [-4.13, 5.93, 21.73], [-2.06, 10.26, 21.73], [-2.06, 8.89, 23.79], [-4.13, 7.53, 23.79], [-4.12, 5.93, 25.85], [-2.04, 10.22, 25.89], [-2.0, 8.91, 28.02], [-4.09, 7.56, 27.92], [-4.14, 5.66, 29.7], [-2.11, 10.13, 30.16], [-6.2, 8.5, 7.73], [-0.0, 1.47, 6.96], [0.0, 0.03, 9.2], [2.06, 4.35, 9.39], [-6.19, 8.87, 11.44], [0.0, 1.56, 11.37], [0.0, 0.0, 13.47], [2.06, 4.33, 13.47], [2.06, 2.96, 15.54], [0.0, 1.6, 15.54], [0.0, 0.0, 17.6], [2.06, 4.33, 17.6], [2.06, 2.96, 19.66], [0.0, 1.6, 19.66], [0.0, 0.0, 21.73], [2.06, 4.33, 21.73], [2.06, 2.96, 23.79], [0.0, 1.6, 23.79], [-4.1, 11.83, 25.81], [2.06, 4.37, 25.79], [-6.17, 8.89, 27.79], [-0.02, 1.72, 27.76], [-8.13, 5.85, 29.55], [2.13, 4.31, 29.81], [-2.07, 2.57, 7.73], [-0.0, 7.4, 6.96], [0.0, 5.96, 9.2], [-2.07, 4.35, 9.39], [-2.06, 2.94, 11.44], [0.0, 7.49, 11.37], [-0.0, 5.93, 13.47], [-2.06, 4.33, 13.47], [-2.06, 2.96, 15.54], [0.0, 7.53, 15.54], [-0.0, 5.93, 17.6], [-2.06, 4.33, 17.6], [-2.06, 2.96, 19.66], [0.0, 7.53, 19.66], [-0.0, 5.93, 21.73], [-2.06, 4.33, 21.73], [-2.06, 2.96, 23.79], [0.0, 7.53, 23.79], [-0.02, 5.97, 25.93], [-2.07, 4.33, 25.86], [-2.12, 3.05, 27.99], [0.03, 7.46, 28.12], [-0.13, 5.61, 30.09], [-2.16, 4.08, 30.22], [-4.32, 3.88, 54.48], [-0.41, 7.75, 53.22], [-5.99, 5.05, 53.15], [1.57, 6.35, 52.66], [-2.57, 9.28, 51.58], [-1.81, 2.1, 51.09], [-4.48, 10.64, 50.93], [-3.74, 3.45, 50.37], [-7.84, 6.38, 49.35], [-0.35, 7.69, 48.79], [-5.94, 5.03, 48.63], [1.55, 6.33, 48.08], [-2.57, 9.29, 47.05], [-1.81, 2.07, 46.5], [-4.49, 10.66, 46.4], [-3.72, 3.44, 45.86], [-7.85, 6.4, 44.82], [-0.36, 7.7, 44.28], [-5.94, 5.03, 44.19], [1.55, 6.33, 43.64], [-2.57, 9.29, 42.6], [-1.81, 2.07, 42.05], [-4.49, 10.66, 41.96], [-3.72, 3.44, 41.42], [-7.85, 6.4, 40.37], [-0.36, 7.7, 39.83], [-5.94, 5.03, 39.74], [1.55, 6.33, 39.19], [-2.57, 9.29, 38.16], [-1.8, 2.06, 37.61], [-4.48, 10.64, 37.44], [-3.69, 3.43, 36.94], [-7.85, 6.4, 35.89], [-0.34, 7.74, 35.34], [-5.92, 5.05, 35.25], [1.45, 6.29, 34.55], [-2.45, 9.27, 33.66], [-1.86, 2.03, 33.01], [-4.51, 10.57, 33.09], [-0.12, 0.8, 32.04], [-2.26, 6.84, 54.48], [-2.47, 4.78, 53.22], [-3.92, 8.02, 53.15], [-0.49, 3.39, 52.66], [-4.63, 6.32, 51.58], [0.26, 5.07, 51.09], [-6.54, 7.68, 50.93], [-1.67, 6.42, 50.37], [-5.77, 9.35, 49.35], [-2.41, 4.73, 48.79], [-3.87, 8.0, 48.63], [-0.52, 3.37, 48.08], [-4.64, 6.32, 47.05], [0.26, 5.03, 46.5], [-6.55, 7.7, 46.4], [-1.65, 6.4, 45.86], [-5.78, 9.37, 44.82], [-2.43, 4.74, 44.28], [-3.87, 8.0, 44.19], [-0.52, 3.37, 43.64], [-4.64, 6.32, 42.6], [0.26, 5.03, 42.05], [-6.55, 7.7, 41.96], [-1.65, 6.4, 41.42], [-5.78, 9.37, 40.37], [-2.43, 4.74, 39.83], [-3.87, 8.0, 39.74], [-0.52, 3.37, 39.19], [-4.64, 6.32, 38.16], [0.25, 5.03, 37.6], [-6.55, 7.68, 37.48], [-1.66, 6.39, 36.87], [-5.79, 9.35, 35.86], [-2.46, 4.7, 35.3], [-3.86, 7.96, 35.17], [-0.5, 3.52, 34.44], [-4.63, 6.26, 33.64], [0.01, 5.32, 32.95], [-6.55, 7.75, 33.01], [-4.92, 8.82, 31.44]], "relaxed_positions_A": [[-2.07, 8.5, 7.73], [-4.13, 7.4, 6.96], [-4.13, 5.96, 9.2], [-2.07, 10.27, 9.39], [-2.06, 8.87, 11.44], [-4.13, 7.49, 11.37], [-4.13, 5.93, 13.47], [-2.06, 10.26, 13.47], [-2.06, 8.89, 15.54], [-4.13, 7.53, 15.54], [-4.13, 5.93, 17.6], [-2.06, 10.26, 17.6], [-2.06, 8.89, 19.66], [-4.13, 7.53, 19.66], [-4.13, 5.93, 21.73], [-2.06, 10.26, 21.73], [-2.06, 8.89, 23.79], [-4.13, 7.53, 23.79], [-4.12, 5.92, 25.85], [-2.04, 10.21, 25.89], [-2.0, 8.91, 28.02], [-4.09, 7.55, 27.93], [-4.13, 5.61, 29.66], [-2.1, 10.11, 30.16], [-6.2, 8.5, 7.73], [-0.0, 1.47, 6.96], [0.0, 0.03, 9.2], [2.06, 4.35, 9.39], [-6.19, 8.87, 11.44], [0.0, 1.56, 11.37], [0.0, 0.0, 13.47], [2.06, 4.33, 13.47], [2.06, 2.96, 15.54], [0.0, 1.6, 15.54], [0.0, 0.0, 17.6], [2.06, 4.33, 17.6], [2.06, 2.96, 19.66], [0.0, 1.6, 19.66], [0.0, 0.0, 21.73], [2.06, 4.33, 21.73], [2.06, 2.96, 23.79], [0.0, 1.6, 23.79], [-4.1, 11.83, 25.81], [2.06, 4.36, 25.81], [-6.16, 8.88, 27.8], [-0.02, 1.7, 27.77], [-8.14, 5.83, 29.57], [2.12, 4.29, 29.83], [-2.07, 2.57, 7.73], [-0.0, 7.4, 6.96], [0.0, 5.96, 9.2], [-2.07, 4.35, 9.39], [-2.06, 2.94, 11.44], [0.0, 7.49, 11.37], [0.0, 5.93, 13.47], [-2.06, 4.33, 13.47], [-2.06, 2.96, 15.54], [0.0, 7.53, 15.54], [0.0, 5.93, 17.6], [-2.06, 4.33, 17.6], [-2.06, 2.96, 19.66], [0.0, 7.53, 19.66], [0.0, 5.93, 21.73], [-2.06, 4.33, 21.73], [-2.06, 2.96, 23.79], [0.0, 7.53, 23.79], [-0.02, 5.97, 25.94], [-2.07, 4.32, 25.86], [-2.12, 3.03, 27.98], [0.02, 7.45, 28.13], [-0.13, 5.63, 30.15], [-2.16, 4.04, 30.2], [-4.32, 3.9, 54.41], [-0.4, 7.76, 53.16], [-5.98, 5.07, 53.09], [1.58, 6.37, 52.59], [-2.56, 9.3, 51.52], [-1.8, 2.12, 51.03], [-4.47, 10.66, 50.87], [-3.73, 3.47, 50.3], [-7.83, 6.4, 49.29], [-0.34, 7.71, 48.73], [-5.93, 5.05, 48.57], [1.55, 6.35, 48.02], [-2.57, 9.3, 46.99], [-1.8, 2.08, 46.44], [-4.48, 10.68, 46.34], [-3.71, 3.45, 45.8], [-7.84, 6.42, 44.76], [-0.36, 7.72, 44.22], [-5.93, 5.05, 44.12], [1.55, 6.35, 43.57], [-2.57, 9.3, 42.54], [-1.8, 2.08, 41.99], [-4.48, 10.68, 41.89], [-3.71, 3.45, 41.35], [-7.84, 6.42, 40.31], [-0.36, 7.72, 39.77], [-5.93, 5.05, 39.68], [1.55, 6.35, 39.13], [-2.57, 9.3, 38.09], [-1.79, 2.08, 37.53], [-4.49, 10.67, 37.43], [-3.69, 3.44, 36.91], [-7.87, 6.42, 35.88], [-0.35, 7.76, 35.3], [-5.92, 5.06, 35.27], [1.43, 6.3, 34.52], [-2.47, 9.29, 33.69], [-1.84, 2.07, 32.99], [-4.54, 10.61, 33.11], [-0.11, 0.83, 32.05], [-2.25, 6.86, 54.41], [-2.47, 4.8, 53.16], [-3.92, 8.03, 53.09], [-0.48, 3.4, 52.59], [-4.62, 6.33, 51.52], [0.26, 5.08, 51.03], [-6.53, 7.7, 50.87], [-1.67, 6.43, 50.3], [-5.77, 9.36, 49.29], [-2.41, 4.74, 48.73], [-3.87, 8.01, 48.57], [-0.51, 3.38, 48.02], [-4.63, 6.34, 46.99], [0.26, 5.05, 46.44], [-6.54, 7.71, 46.34], [-1.65, 6.42, 45.8], [-5.78, 9.38, 44.76], [-2.42, 4.75, 44.22], [-3.87, 8.01, 44.12], [-0.51, 3.38, 43.57], [-4.63, 6.34, 42.54], [0.26, 5.05, 41.99], [-6.54, 7.71, 41.89], [-1.65, 6.42, 41.35], [-5.78, 9.38, 40.31], [-2.42, 4.75, 39.77], [-3.87, 8.01, 39.68], [-0.51, 3.38, 39.13], [-4.63, 6.34, 38.09], [0.26, 5.05, 37.53], [-6.57, 7.7, 37.46], [-1.66, 6.4, 36.84], [-5.82, 9.38, 35.86], [-2.46, 4.73, 35.25], [-3.86, 7.98, 35.21], [-0.5, 3.59, 34.39], [-4.63, 6.29, 33.67], [-0.04, 5.41, 32.88], [-6.57, 7.8, 33.05], [-4.91, 8.84, 31.5]], "largest_force_eV_per_A": 0.033}, "run_times": ["structure search with the learned potential PET-MAD and D3 (152 atoms): 503 s on 16 vCPUs (AMD EPYC).", "r²SCAN+rVV10 potentials and edges of a bulk crystal in our DFT code, 2 runs (4 to 8 atoms): 6 s each on 16 vCPUs (AMD EPYC, Intel Xeon).", "HSE06 band edges of a bulk crystal in our DFT code, 2 runs (4 to 8 atoms): 6 to 7 s each on 16 vCPUs (AMD EPYC).", "r²SCAN+rVV10 relaxation of a slab in our DFT code, 5 runs (72 to 152 atoms): 50 to 416 s each on 16 vCPUs (AMD EPYC).", "r²SCAN+rVV10 single point of a slab in our DFT code, 5 runs (72 to 152 atoms): 52 to 265 s each on 16 vCPUs (AMD EPYC)."]}